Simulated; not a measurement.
{"material": "Pm-3m YAg(110) on P4₂/mnm GeO₂(110)", "family": "metals on semiconductors and insulators", "design": {"substrate": "GeO2", "film": "YAg", "fit": 1}, "method": "One abrupt interface between two stoichiometric slabs in vacuum, at 0 K, with the film strained to the substrate. Indices are on the axes of each space group's standard setting. Each crystal was relaxed beforehand in r²SCAN+rVV10 in VASP. The learned potential PET-MAD ranked its faces and endings, and with D3 chose the arrangement, and but for magnetic metals and some other magnets set the film's thinning and inner displacements and each slab's far face, which DFT holds as they are. r²SCAN+rVV10 in our DFT code (PAW, 480 eV, dipole correction) relaxed up to 6 Å on each side of the interface, and the same atoms of each slab alone, for up to three pairs of endings. The values are those of the pair with the highest work of separation less the cost of its two cuts, which is the potential's less what the bare slabs gain in DFT. Band edges are those of the unstrained bulk crystals in HSE06, plus any spin–orbit shift from r²SCAN in VASP, lined up by the atoms' potentials in each slab's middle, and followed to the interface along any field there.", "check_against_measurements": {"summary": "The barriers were compared with published measurements on 249 pairs, whatever face was measured and with a pair's two barriers related by its measured gap, and were 0.45 eV off for electrons and 0.53 for holes (root mean square), with the largest misses on wide gaps. Their differences between two substrates under one metal beat predicting none, though for electrons only narrowly without the gaps of over 5 eV, but those between two metals on one substrate didn't: they were 0.44 eV off against 0.38, though 70% of those measured at 0.2 eV or more had the right sign. The works were compared with those of 62 pairs, mostly from liquid drops on ceramics or glass and then raised by 28% (the median by which the solid metals' calculated surface energies exceed their liquids' measured surface tensions), and were 0.76 J/m² too high on average, most of all on nitrides, SiC and diamond, and their differences were worse than predicting none (1.04 against 0.54 J/m²). The dipole is unchecked. Where two metals' barriers were calculated to differ by 0.65 eV or more, the measured difference was typically a third of that, so a ranking of metals is the calculation's, and may not hold in real contacts. The 25 electron barriers that were calculated at 0.6 eV or less, with 1.5 eV or more for holes, were 0.5 eV too low on average. About a fifth of the library was added after this comparison: most of its magnets, ordered alloys and semimetals, every crystal of over 24 atoms, and those with Pr, Nd or a noble gas. Eleven electron barriers with those metals, seven of them Cr's, were then 0.77 eV off, or 0.43 without Cr on BN, which was 2.2 eV too low. Three more were stopped unfinished.", "properties": {"electron barrier": {"bar": "missed, with an error in a change of substrate of 0.63 eV, against a bar of 0.40 and 1.31 for predicting no change", "least_change_taken_as_resolved": "0.65 eV"}, "hole barrier": {"bar": "missed, with an error in a change of substrate of 0.80 eV, against a bar of 0.40 and 1.71 for predicting no change", "least_change_taken_as_resolved": "0.8 eV"}}, "failed": {"a barrier's change between two metals on one substrate": "an error of 0.44 eV, against a bar of 0.40 and 0.38 for predicting no change", "work of separation": "an error in a change of 1.04 J/m², against a bar of 0.45 and 0.54 for predicting no change"}}, "known_limit": "Against measurements of liquid metals on crystals with a gap, this method's works of separation did worse than predicting no change. They are those of ideal, clean faces, and can be many times the measured ones, above all on diamond, SiC and nitrides.", "warnings": ["Nothing tests how far the two crystals would react in time, or whether this interface could be grown. Other faces, endings or oxygen contents can give very different values."], "caution": "Some of these results are doubtful; see the notes after them.", "substrate": {"formula": "GeO2", "space_group": "P4_2/mnm", "lattice_lengths_A": [4.4, 4.4, 2.875], "face": "(110)", "cells_in_the_ending": 1, "outer_planes_before_relaxing": "O, Ge₂O₂ at 1.2 Å, O at 2.4 Å", "on_the_relaxed_bare_face": "each element's outermost atom lies at a depth of 0.0 Å for O and 1.1 Å for Ge", "hse06_gap_eV": 3.75, "r2scan_rvv10_gap_without_spin_orbit_coupling_eV": 2.51, "spin_orbit_coupling_included": true, "bare_ionisation_energy_eV": 9.32, "bare_electron_affinity_eV": 5.57}, "film": {"formula": "YAg", "space_group": "Pm-3m", "lattice_lengths_A": [3.61, 3.61, 3.61], "face": "(110)", "cells_in_the_ending": 1, "outer_planes_before_relaxing": "YAg, YAg at 2.6 Å", "on_the_relaxed_bare_face": "each element's outermost atom lies at a depth of 0.0 Å for Y and 0.3 Å for Ag", "note": "The lattice lengths are the unstrained crystal's, and the bare levels the strained film's.", "bare_work_function_eV": 3.44}, "fit": "3 cells of YAg(110) on 3 of GeO₂(110), with [1-11] along [1-10], in 53.7 Å² and 138 atoms; the film is strained by −0.5% and −2.5% in the plane and +1.5% along its normal", "values": {"electron_barrier_eV": 0.23, "hole_barrier_eV": 3.52, "work_of_separation_J_per_m2": 2.64, "shortest_distance_across_A": 2.24, "interface_dipole_eV": -2.36}, "standard_errors": {"electron_barrier_eV": 0.2, "hole_barrier_eV": 0.2, "interface_dipole_eV": 0.2}, "definitions": {"electron_barrier_eV": "The substrate's conduction edge less the Fermi level.", "hole_barrier_eV": "The Fermi level less the substrate's valence edge.", "work_of_separation_J_per_m2": "The energy to part the interface into two relaxed slabs, with the film still strained.", "shortest_distance_across_A": "The shortest distance between an atom of the substrate and one of the film.", "interface_dipole_eV": "How far joining raises the film's levels against the substrate's, from where a common vacuum level puts them.", "standard_errors": "Rough allowances for tied endings, a field in a slab, charge in r²SCAN's bands or a semimetal's gap on the k-mesh. They aren't statistical, and leave out the method's own error."}, "search": ["the learned potential PET-MAD, with D3's dispersion, relaxed 32 placings, and has a work of separation of 2.46 J/m² for this one", "GeO₂ ends, before relaxing and in one cell of its face, in O, Ge₂O₂ at 1.2 Å, O at 2.4 Å", "YAg ends, before relaxing and in one cell of its face, in YAg, YAg at 2.6 Å"], "other_endings": [], "bonding": "shortest distance across 2.24 Å (Y–O, the film's atom first); contacts within 1.17 times their covalent radii and 0.7 Å of both atoms' shortest: Y–O 14.9 per nm² at 2.24–2.63 Å, Ag–Ge 1.9 per nm² at 2.84 Å, Y–Ge 3.7 per nm² at 2.98–2.99 Å", "structure": {"cell_A": [[0.0, 6.222, 0.0], [-8.626, 0.0, 0.0], [0.0, 0.0, 44.8]], "symbols": "O Ge Ge O O O O Ge Ge O O O O Ge Ge O O O O Ge Ge O O O O Ge Ge O O O O Ge Ge O O O O Ge Ge O O O O Ge Ge O O O O Ge Ge O O O O Ge Ge O O O O Ge Ge O O O O Ge Ge O O O O Ge Ge O O O O Ge Ge O O O O Ge Ge O O O O Ge Ge O O O O Ge Ge O O O O Ge Ge O O O Y Ag Y Ag Y Ag Y Ag Y Ag Y Ag Y Ag Y Ag Y Ag Y Ag Y Ag Y Ag Y Ag Y Ag Y Ag", "substrate_atoms": 108, "positions_from_the_learned_potential_A": [[-5.75, 0.0, 7.23], [-5.75, 3.11, 8.61], [-4.32, 6.22, 8.3], [-4.31, 1.96, 8.33], [-4.31, 4.26, 8.32], [-5.75, 6.22, 9.67], [-5.75, 3.11, 10.41], [-5.75, 6.22, 11.54], [-4.31, 3.11, 11.65], [-4.31, 5.0, 11.6], [-4.31, 1.22, 11.6], [-5.75, 3.11, 12.81], [-5.75, 0.0, 13.5], [-5.75, 3.11, 14.71], [-4.31, 0.0, 14.71], [-4.31, 1.9, 14.71], [-4.31, 4.32, 14.71], [-5.75, 0.0, 15.92], [-5.75, 3.11, 16.61], [-5.75, 0.0, 17.82], [-4.31, 3.11, 17.82], [-4.31, 5.01, 17.82], [-4.31, 1.21, 17.82], [-5.75, 3.11, 19.03], [-5.75, 0.0, 19.72], [-5.74, 3.12, 20.9], [-4.37, 0.0, 20.9], [-4.3, 1.91, 20.95], [-4.29, 4.31, 20.95], [-5.7, 6.2, 22.14], [-5.71, 3.14, 22.86], [-5.64, 0.13, 24.85], [-4.32, 3.15, 24.04], [-4.23, 5.05, 24.27], [-4.26, 1.23, 24.22], [-5.7, 3.15, 25.41], [-2.88, 0.0, 7.23], [-2.88, 3.11, 8.61], [-1.44, 6.22, 8.3], [-1.44, 1.96, 8.33], [-1.44, 4.26, 8.32], [-2.87, 6.22, 9.67], [-2.88, 3.11, 10.41], [-2.88, 6.22, 11.54], [-1.44, 3.11, 11.65], [-1.44, 5.0, 11.6], [-1.44, 1.22, 11.6], [-2.88, 3.11, 12.81], [-2.88, 0.0, 13.5], [-2.88, 3.11, 14.71], [-1.44, 0.0, 14.71], [-1.44, 1.9, 14.71], [-1.44, 4.32, 14.71], [-2.88, 0.0, 15.92], [-2.88, 3.11, 16.61], [-2.88, 0.0, 17.82], [-1.44, 3.11, 17.82], [-1.44, 5.01, 17.82], [-1.44, 1.21, 17.82], [-2.88, 3.11, 19.03], [-2.88, 0.0, 19.72], [-2.88, 3.11, 20.87], [-1.4, 6.22, 20.89], [-1.44, 1.91, 20.97], [-1.44, 4.31, 20.98], [-2.88, 0.02, 22.08], [-2.9, 3.11, 22.88], [-2.92, 6.22, 23.81], [-1.47, 3.18, 24.04], [-1.55, 5.02, 24.12], [-1.62, 1.24, 24.28], [-2.85, 3.07, 25.46], [-0.0, 0.0, 7.23], [-0.0, 3.11, 8.61], [-7.19, 6.22, 8.3], [-7.19, 1.96, 8.33], [-7.19, 4.26, 8.32], [-8.63, 6.22, 9.67], [-0.0, 3.11, 10.41], [-0.0, 6.22, 11.54], [-7.19, 3.11, 11.65], [-7.19, 5.0, 11.6], [-7.19, 1.22, 11.6], [0.0, 3.11, 12.81], [0.0, 0.0, 13.5], [0.0, 3.11, 14.71], [-7.19, 0.0, 14.71], [-7.19, 1.9, 14.71], [-7.19, 4.32, 14.71], [0.0, 0.0, 15.92], [0.0, 3.11, 16.61], [0.0, 0.0, 17.82], [-7.19, 3.11, 17.82], [-7.19, 5.01, 17.82], [-7.19, 1.21, 17.82], [0.0, 3.11, 19.03], [0.0, 0.0, 19.72], [-8.62, 3.11, 20.89], [-7.15, 0.0, 21.05], [-7.19, 1.91, 20.99], [-7.2, 4.31, 20.98], [-0.01, 0.0, 22.26], [-0.03, 3.06, 22.88], [-8.56, 6.2, 24.28], [-7.17, 3.02, 23.96], [-7.16, 4.86, 24.28], [-7.04, 1.21, 24.08], [-0.06, 3.05, 25.36], [-1.46, 1.08, 37.57], [-1.46, 4.19, 37.32], [-0.03, 3.14, 34.93], [-2.9, 2.11, 35.05], [-1.46, 1.07, 32.37], [-1.46, 4.18, 32.37], [-0.03, 3.13, 29.76], [-2.79, 2.02, 29.53], [-1.24, 1.51, 26.6], [-1.67, 4.77, 27.49], [-4.34, 3.15, 37.57], [-4.34, 0.04, 37.32], [-2.9, 5.22, 34.93], [-5.78, 4.19, 35.05], [-4.34, 3.15, 32.37], [-4.34, 0.04, 32.37], [-2.95, 5.21, 29.91], [-5.88, 4.29, 29.53], [-4.31, 3.13, 27.12], [-4.47, 6.21, 27.49], [-7.21, 5.23, 37.57], [-7.22, 2.11, 37.32], [-5.78, 1.07, 34.93], [-0.03, 0.04, 35.05], [-7.21, 5.22, 32.37], [-7.21, 2.11, 32.37], [-5.73, 1.1, 29.97], [-0.02, 0.01, 29.49], [-7.44, 4.67, 26.6], [-7.05, 1.54, 27.55]], "relaxed_positions_A": [[-5.75, 0.0, 7.23], [-5.75, 3.11, 8.61], [-4.32, 6.22, 8.3], [-4.31, 1.96, 8.33], [-4.31, 4.26, 8.32], [-5.75, 6.22, 9.67], [-5.75, 3.11, 10.41], [-5.75, 6.22, 11.54], [-4.31, 3.11, 11.65], [-4.31, 5.0, 11.6], [-4.31, 1.22, 11.6], [-5.75, 3.11, 12.81], [-5.75, 0.0, 13.5], [-5.75, 3.11, 14.71], [-4.31, 0.0, 14.71], [-4.31, 1.9, 14.71], [-4.31, 4.32, 14.71], [-5.75, 0.0, 15.92], [-5.75, 3.11, 16.61], [-5.75, 0.0, 17.82], [-4.31, 3.11, 17.82], [-4.31, 5.01, 17.82], [-4.31, 1.21, 17.82], [-5.75, 3.11, 19.03], [-5.75, 0.0, 19.72], [-5.74, 3.12, 20.92], [-4.36, 0.0, 20.91], [-4.31, 1.91, 20.93], [-4.3, 4.31, 20.93], [-5.71, 6.2, 22.14], [-5.71, 3.13, 22.84], [-5.64, 0.1, 24.83], [-4.31, 3.14, 24.04], [-4.25, 5.03, 24.2], [-4.27, 1.22, 24.2], [-5.71, 3.16, 25.37], [-2.88, 0.0, 7.23], [-2.88, 3.11, 8.61], [-1.44, 6.22, 8.3], [-1.44, 1.96, 8.33], [-1.44, 4.26, 8.32], [-2.87, 6.22, 9.67], [-2.88, 3.11, 10.41], [-2.88, 6.22, 11.54], [-1.44, 3.11, 11.65], [-1.44, 5.0, 11.6], [-1.44, 1.22, 11.6], [-2.88, 3.11, 12.81], [-2.88, 0.0, 13.5], [-2.88, 3.11, 14.71], [-1.44, 0.0, 14.71], [-1.44, 1.9, 14.71], [-1.44, 4.32, 14.71], [-2.88, 0.0, 15.92], [-2.88, 3.11, 16.61], [-2.88, 0.0, 17.82], [-1.44, 3.11, 17.82], [-1.44, 5.01, 17.82], [-1.44, 1.21, 17.82], [-2.88, 3.11, 19.03], [-2.88, 0.0, 19.72], [-2.88, 3.11, 20.9], [-1.4, 6.22, 20.9], [-1.44, 1.9, 20.94], [-1.44, 4.32, 20.96], [-2.87, 0.03, 22.08], [-2.89, 3.1, 22.85], [-2.91, 6.21, 23.84], [-1.47, 3.18, 24.04], [-1.54, 5.02, 24.09], [-1.59, 1.23, 24.26], [-2.87, 3.07, 25.41], [-0.0, 0.0, 7.23], [-0.0, 3.11, 8.61], [-7.19, 6.22, 8.3], [-7.19, 1.96, 8.33], [-7.19, 4.26, 8.32], [-8.63, 6.22, 9.67], [-0.0, 3.11, 10.41], [-0.0, 6.22, 11.54], [-7.19, 3.11, 11.65], [-7.19, 5.0, 11.6], [-7.19, 1.22, 11.6], [0.0, 3.11, 12.81], [0.0, 0.0, 13.5], [0.0, 3.11, 14.71], [-7.19, 0.0, 14.71], [-7.19, 1.9, 14.71], [-7.19, 4.32, 14.71], [0.0, 0.0, 15.92], [0.0, 3.11, 16.61], [0.0, 0.0, 17.82], [-7.19, 3.11, 17.82], [-7.19, 5.01, 17.82], [-7.19, 1.21, 17.82], [0.0, 3.11, 19.03], [0.0, 0.0, 19.72], [-8.63, 3.11, 20.92], [-7.15, 0.0, 21.04], [-7.19, 1.91, 20.96], [-7.2, 4.31, 20.97], [-0.01, 0.01, 22.23], [-0.04, 3.06, 22.86], [-8.57, 6.21, 24.25], [-7.18, 3.02, 23.98], [-7.19, 4.87, 24.23], [-7.06, 1.21, 24.07], [-0.07, 3.06, 25.34], [-1.45, 1.31, 37.54], [-1.45, 4.42, 37.29], [-0.01, 3.38, 34.9], [-2.88, 2.34, 35.02], [-1.45, 1.31, 32.34], [-1.45, 4.42, 32.34], [-0.02, 3.28, 29.74], [-2.88, 2.45, 29.7], [-1.29, 1.5, 26.63], [-1.7, 4.71, 27.47], [-4.32, 3.38, 37.54], [-4.32, 0.27, 37.29], [-2.88, 5.45, 34.9], [-5.76, 4.42, 35.02], [-4.32, 3.38, 32.34], [-4.32, 0.27, 32.34], [-2.88, 5.58, 29.82], [-5.81, 4.45, 29.56], [-4.32, 3.22, 27.13], [-4.51, 6.27, 27.43], [-7.2, 5.46, 37.54], [-7.2, 2.35, 37.29], [-5.76, 1.3, 34.9], [-0.01, 0.27, 35.02], [-7.2, 5.45, 32.34], [-7.2, 2.34, 32.34], [-5.75, 1.3, 29.93], [0.07, 0.1, 29.38], [-7.45, 4.71, 26.58], [-7.05, 1.66, 27.51]], "largest_force_eV_per_A": 0.029}, "notes_on_the_results": {"warnings": ["The Fermi level has reached r²SCAN's own conduction band, whose carriers hold it back, so the barriers are less sure. The edges are read just behind the relaxed atoms."]}, "run_times": ["structure search with the learned potential PET-MAD and D3 (138 atoms): 322 s on 16 vCPUs (Intel Xeon).", "r²SCAN+rVV10 potentials and edges of a bulk crystal in our DFT code (6 atoms): 4 s on 16 vCPUs (AMD EPYC).", "HSE06 band edges of a bulk crystal in our DFT code (6 atoms): 5 s on 16 vCPUs (AMD EPYC).", "r²SCAN+rVV10 relaxation of a slab in our DFT code, 3 runs (30 to 138 atoms): 58 to 750 s each on 16 vCPUs (AMD EPYC, Intel Xeon).", "r²SCAN+rVV10 single point of a slab in our DFT code, 3 runs (30 to 138 atoms): 34 to 442 s each on 16 vCPUs (AMD EPYC)."]}